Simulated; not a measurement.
{"material": "perovskite SrTiO₃ with 6 Hf for Ti in 8 formula units, with its cations in a quasi-random order, stress-free", "wanted": "its energy against competing phases", "series": ["perovskite SrTiO₃ with 6 M for Ti in 8 formula units, with its cations in a quasi-random order, stress-free: M changes", "perovskite SrTiO₃ with n times 1 Hf for Ti, with its cations in a quasi-random order, stress-free: the share changes", "perovskite ATiO₃ with 6 Hf for Ti in 8 formula units, with its cations in a quasi-random order, stress-free: A changes", "perovskite SrMO₃ with 6 Hf for M in 8 formula units, with its cations in a quasi-random order, stress-free: M changes"], "method": "Plane-wave PAW DFT in VASP 6.6.1 (a patched build, r10), at 0 K and without spin, in a neutral periodic cell, Sr₈Ti₂Hf₆O₂₄. It has a cutoff of 600 eV, mostly the GW potentials, a correction for Pulay stress, and 8 k-points, moved a quarter of a step off Γ. Its cations' order is the one in that cell whose pair correlations are nearest to a random alloy's. The learned potential PET-MAD searched for distortions from 34 shaken starts, and PBEsol relaxed its lowest 3 minima and went on from the lowest. As the cell repeats, its remaining Ti atoms form endless rows of sites under 4 Å apart. Each functional relaxed the atoms and the lattice itself, and went on downhill wherever a vibration at Γ was unstable, alone or with a strain, whose stiffness was taken from the learned potential. So only distortions with this cell's period were tried. Each other phase has its own search and relaxations, in a cell and on a k-mesh of its own. HSE06's energies are for the r²SCAN+rVV10 structures, as PBEsol's on a fine k-mesh plus the hybrid's change from it on a coarse one.", "definitions": "A formula unit is that of the undoped host, SrTiO₃, with its share of any added or missing atoms. Energies have no zero-point or thermal part, and no surfaces. A cell's framework is the bonds of the cations on Ti's sites, up to 1.3 times each one's mean length. The cell counts as its phase while it keeps most of the ideal framework's bonds, gains few others, and keeps roughly its shape, so it may be tilted, distorted, or rebuilt around a dopant. Coordinations are Hoppe's effective ones. Other compounds of these elements, which weren't tried, may lie lower.", "known_errors": ["These energies have no check against measurements for such oxides.", "In four cases, finer k-meshes moved these energies by up to 1.5 meV per formula unit (6% of that difference), and HSE06's by up to 4 meV (1% of that one).", "A doped cell is one arrangement, and not an average over them. So the arrangement, and the cell's shape, can decide the sign of a change, and of a trend with the share.", "The learned potential slightly favours polar forms. Of the first 135 cells that were searched again from another seed, two ended lower, by 1 and 4 meV per formula unit. "], "a_formula_unit_could_split_into": {"perovskite SrTiO₃": 0.25, "perovskite SrHfO₃": 0.75}, "its energy over the compounds into which it could split, in meV per formula unit": {"r²SCAN+rVV10": 50.9, "PBEsol": 51.2, "LDA": 57.7, "HSE06": 50.7, "methods_agree_on_the_sign": "yes"}, "each_phase_in_r²SCAN+rVV10": {"perovskite": {"space_group": "P2_1", "a_b_c_A": [4.035, 4.032, 4.039], "volume_per_formula_unit_A3": 65.71, "mean_bond_A_and_coordination": {"Sr": [2.711, 9.1], "Hf": [2.069, 6.0], "Ti": [1.954, 5.5]}, "framework's_bonds": {"ideal": 48, "lost": 0, "new": 0}, "largest_shift_from_an_ideal_site_A": 0.52, "HSE06_gap_eV": 4.61}, "perovskite SrTiO₃": {"space_group": "Cc", "a_b_c_A": [3.899, 3.899, 3.894], "volume_per_formula_unit_A3": 59.2, "mean_bond_A_and_coordination": {"Sr": [2.743, 11.7], "Ti": [1.949, 5.9]}, "framework's_bonds": {"ideal": 24, "lost": 0, "new": 0}, "largest_shift_from_an_ideal_site_A": 0.13, "HSE06_gap_eV": 3.49}, "perovskite SrHfO₃": {"space_group": "Pnma", "a_b_c_A": [4.078, 4.078, 4.071], "volume_per_formula_unit_A3": 67.69, "mean_bond_A_and_coordination": {"Sr": [2.687, 8.2], "Hf": [2.078, 6.0]}, "framework's_bonds": {"ideal": 24, "lost": 0, "new": 0}, "largest_shift_from_an_ideal_site_A": 0.41, "HSE06_gap_eV": 5.86}}, "run_times": ["a search with the learned potential PET-MAD, 3 runs (20 to 40 atoms): 61 to 246 s each on 16 vCPUs (AMD EPYC).", "PBEsol relaxation in VASP, 4 runs (40 atoms): 214 to 759 s each on 32 vCPUs (AMD EPYC, Intel Xeon).", "PBEsol forces on displaced atoms in VASP, 7 runs (40 atoms): 1,331 to 3,044 s each on 32 vCPUs (AMD EPYC, Intel Xeon).", "r²SCAN+rVV10 relaxation in VASP (40 atoms): 1,219 s on 32 vCPUs (AMD EPYC).", "PBEsol permittivity and Born charges by perturbation theory in VASP, 2 runs (40 atoms): 1,278 to 1,735 s each on 32 vCPUs (AMD EPYC, Intel Xeon).", "r²SCAN+rVV10 forces on displaced atoms in VASP, 6 runs (40 atoms): 885 to 1,140 s each on 32 vCPUs (AMD EPYC, Intel Xeon).", "r²SCAN+rVV10 relaxation under constant forces in VASP (40 atoms): 1,096 s on 32 vCPUs (AMD EPYC).", "r²SCAN+rVV10 levels on a fine mesh in VASP (40 atoms): 974 s on 32 vCPUs (AMD EPYC).", "PBEsol relaxation under constant forces in VASP (40 atoms): 314 s on 32 vCPUs (AMD EPYC).", "PBEsol levels on a fine mesh in VASP, 2 runs (40 atoms): 646 to 919 s each on 32 vCPUs (AMD EPYC).", "LDA relaxation in VASP (40 atoms): 355 s on 32 vCPUs (AMD EPYC).", "LDA forces on displaced atoms in VASP, 4 runs (40 atoms): 434 to 1,172 s each on 32 vCPUs (AMD EPYC, Intel Xeon).", "LDA permittivity and Born charges by perturbation theory in VASP (40 atoms): 1,197 s on 32 vCPUs (AMD EPYC).", "LDA relaxation under constant forces in VASP (40 atoms): 192 s on 32 vCPUs (Intel Xeon).", "LDA levels on a fine mesh in VASP (40 atoms): 881 s on 32 vCPUs (AMD EPYC).", "HSE06 single point in VASP, 3 runs (20 to 40 atoms): 371 to 1,072 s each on 32 vCPUs (AMD EPYC, Intel Xeon).", "dielectric-dependent hybrid single point in VASP (40 atoms): 1,396 s on 32 vCPUs (AMD EPYC).", "PBEsol relaxation in VASP, 4 runs (20 atoms): 121 to 316 s each on 16 vCPUs (AMD EPYC, Intel Xeon).", "PBEsol forces on displaced atoms in VASP, 4 runs (20 atoms): 451 to 1,289 s each on 16 vCPUs (AMD EPYC, Intel Xeon).", "r²SCAN+rVV10 relaxation in VASP, 3 runs (20 atoms): 293 to 1,237 s each on 16 vCPUs (AMD EPYC).", "PBEsol permittivity and Born charges by perturbation theory in VASP, 2 runs (20 atoms): 544 to 1,308 s each on 16 vCPUs (AMD EPYC).", "r²SCAN+rVV10 forces on displaced atoms in VASP, 5 runs (20 atoms): 593 to 840 s each on 16 vCPUs (AMD EPYC).", "LDA relaxation in VASP, 2 runs (20 atoms): 301 to 856 s each on 16 vCPUs (AMD EPYC).", "LDA forces on displaced atoms in VASP, 5 runs (20 atoms): 120 to 584 s each on 16 vCPUs (AMD EPYC).", "PBEsol levels on a fine mesh in VASP, 2 runs (20 atoms): 176 to 229 s each on 16 vCPUs (AMD EPYC)."]}